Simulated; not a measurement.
{"formula": "Mn4GaSe8", "space_group": "F-43m", "property": "magnetic ground state among collinear orders", "method": {"name": "r²SCAN", "program": "dft", "known_error": "On metals of V to Ni other than oxides and halides in our tests, it told rightly whether a magnet has a net moment or is an antiferromagnet in 82 of 96, made strong magnets' net moments 14% too large on average, and gave moments to 13 of 22 that have no magnetic order. Its competing phases and elements may have used any of our builds. Put on one zero, their energies agreed within 0.13 meV per atom in nine of ten, but about one magnetic run in fifty ended in another state."}, "notes": ["The moments are spins alone, and a site's is that within a sphere whose radius is about 0.4 of its atom's shortest bond.", "A label such as Se1 counts that element's sites, in the structure's order.", "The polarisation is averaged over about 0.1 eV.", "Moments that are too large can reverse the polarisation's sign, as they do in iron.", "In our tests r²SCAN made most magnetic metals' net moments too large, a few by over half. A weak moment can be several times too large, and even a large one may not be real.", "Without a U, r²SCAN can turn an insulating sulfide or selenide with moments into a metal, as r²SCAN did GaV₄S₈ in our tests, though most such metals had no gap in HSE06 either."], "caution": "Some of these results are doubtful; see the notes after them.", "structure": {"cell": {"a": 10.479}, "sites": [["Mn", "16e", 0.3834, 0.3834, 0.3834], ["Ga", "4a", 0, 0, 0], ["Se", "16e", 0.134, 0.134, 0.134], ["Se", "16e", 0.622, 0.622, 0.622]], "relaxed_in": "r²SCAN", "starting_structure": "a guess, made by putting other elements into another crystal's structure, and relaxing or resizing it with learned potentials"}, "values": {"magnetic_order": "ferromagnetic", "kind_of_order_is_decided_in_this_method": true, "net_moment_μB_per_formula_unit": 14.99, "magnetisation_T": 0.61, "site_moments_μB": {"Mn": 3.78, "Ga": 0.05, "Se1": -0.06, "Se2": -0.17}, "spin_polarisation_at_fermi_level_percent": 94, "list_of_orders": [{"order": "parallel spins", "energy_meV_per_magnetic_atom": 0}, {"order": "spins opposed in half of the Mn–Mn pairs at 3.45 Å, none at 3.96 Å and half at 6.42 Å", "energy_meV_per_magnetic_atom": 49}, {"order": "spins opposed in 2/3 of the Mn–Mn pairs at 3.45 Å, none at 3.96 Å and 2/3 at 6.42 Å", "energy_meV_per_magnetic_atom": 54}, {"order": "spins opposed in 2/3 of the Mn–Mn pairs at 3.45 Å, 2/3 at 3.96 Å and 2/3 at 6.42 Å", "energy_meV_per_magnetic_atom": 79}]}, "ground_state": {"method": "r²SCAN", "program": "dft", "energy_above_hull_meV_per_atom": 24}, "notes_on_the_results": {"notes": ["By their coarse meshes of k-points, the list's energies can be several meV off.", "This is the lowest state found from six collinear starts. The list's distances and energies, per Mn, are from rougher runs with fewer k-points, on the structure relaxed from parallel spins. With the two compared states relaxed and with the full k-points, the best other state lies 37 meV per Mn higher. The list leaves out further states, from +135 up.", "The best other state, which lay at +49 meV per Mn in the rougher runs, has relaxed into a structure that differs from the ground state's by a strain of up to 0.9% and shifts of up to 0.11 Å. A start with parallel spins that is relaxed from there reaches no clearly lower form.", "The Mn ions lie on a symmetry axis and, by a rough count from the net moment, may have their d level partly filled, and no run started from a Jahn–Teller distortion that alternates from ion to ion. So r²SCAN could have missed a gap that needs such a distortion, or an order of the orbitals or charges.", "It isn't a half-metal: the minority spin has a gap of 0.44 eV, but the Fermi level lies 0.25 eV above it."]}}